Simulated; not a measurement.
{"material": "F-43m CdTe(110) on I4mm BaSrTi₂O₆(100) [perovskite (110)]", "family": "junctions of semiconductors and insulators", "design": {"substrate": "BaSrTi2O6", "film": "CdTe", "fit": 1}, "method": "One abrupt interface between two stoichiometric slabs in vacuum, at 0 K, with the film strained to the substrate. Indices are on the axes of each space group's standard setting. Each crystal was relaxed beforehand in r²SCAN+rVV10 in VASP. The learned potential PET-MAD ranked its faces and endings, and with D3 chose the arrangement, and but for magnetic metals and some other magnets set the film's thinning and inner displacements and each slab's far face, which DFT holds as they are. r²SCAN+rVV10 in our DFT code (PAW, 480 eV, dipole correction) relaxed up to 6 Å on each side of the interface, and the same atoms of each slab alone, for up to three pairs of endings. The values are those of the pair with the highest work of separation less the cost of its two cuts, which is the potential's less what the bare slabs gain in DFT. Band edges are those of the unstrained bulk crystals in HSE06, plus any spin–orbit shift from r²SCAN in VASP, lined up by the atoms' potentials in each slab's middle, and followed to the interface along any field there.", "check_against_measurements": {"summary": "The valence offsets were compared with published measurements on 103 pairs, whatever face was measured, and the conduction offsets on 40, many of them derived from measured gaps. They were 0.91 and 0.93 eV off (root mean square). Half of the valence offsets were within 0.38 eV, but 19 missed by over 1 eV, and the worst by 3.9 eV. Sorted afterwards, those with a face that is said to be made neutral by a partly filled plane, or with a warning of a field, did no better than predicting no change, and those with a gap of over 6 eV were about 1.2 eV off. The work and the dipole are unchecked. About a fifth of the library was added after this comparison: most of its magnets, ordered alloys and semimetals, every crystal of over 24 atoms, and those with Pr, Nd or a noble gas.", "properties": {"valence offset": {"bar": "missed, with a mean error in a change of 0.92 eV, against a bar of 0.35 and 1.76 for predicting no change", "least_change_taken_as_resolved": "0.95 eV"}, "conduction offset": {"bar": "missed, with a mean error in a change of 0.70 eV, against a bar of 0.35 and 1.42 for predicting no change", "least_change_taken_as_resolved": "0.95 eV"}}}, "known_limit": "Our DFT code often warns that a k-mesh, which is shifted off Γ, lacks the crystal's symmetry. For 107 bulk crystals with that warning, the HSE06 gaps were within 0.1 eV of VASP's. Its effect on the slabs is untested.", "warnings": ["BaSrTi₂O₆ is a small ordered cell, which stands for a crystal whose mixed atoms are usually disordered. Its gap and band edges may differ from a random one's by a few tenths of an eV.", "Nothing tests how far the two crystals would react in time, or whether this interface could be grown. Other faces, endings or oxygen contents can give very different values."], "caution": "Some of these results are doubtful; see the notes after them.", "substrate": {"formula": "BaSrTi2O6", "space_group": "I4mm", "lattice_lengths_A": [5.577, 5.577, 7.928], "face": "(100)", "cells_in_the_ending": 1, "outer_planes_before_relaxing": "O₂, BaSrTi₂O₂ at 1.4 Å, O₄ at 2.8 Å (the cut goes through a plane of O₄, and leaves it partly filled, with O₂)", "on_the_relaxed_bare_face": "each element's outermost atom lies at a depth of 0.0 Å for O, 0.9 Å for Ba, 1.1 Å for Sr and 1.2 Å for Ti", "hse06_gap_eV": 3.31, "r2scan_rvv10_gap_without_spin_orbit_coupling_eV": 2.23, "spin_orbit_coupling_included": true, "bare_ionisation_energy_eV": 7.02, "bare_electron_affinity_eV": 3.72}, "film": {"formula": "CdTe", "space_group": "F-43m", "lattice_lengths_A": [6.527, 6.527, 6.527], "face": "(110)", "cells_in_the_ending": 1, "outer_planes_before_relaxing": "CdTe, CdTe at 2.3 Å", "on_the_relaxed_bare_face": "each element's outermost atom lies at a depth of 0.0 Å for Te and 0.8 Å for Cd", "note": "The lattice lengths are the unstrained crystal's, and the bare levels the strained film's.", "hse06_gap_eV": 1.29, "r2scan_rvv10_gap_without_spin_orbit_coupling_eV": 1.17, "spin_orbit_coupling_included": true, "bare_ionisation_energy_eV": 5.42, "bare_electron_affinity_eV": 4.13}, "fit": "3 cells of CdTe(110) on 2 of BaSrTi₂O₆(100), with [1-1-2] along [001], in 88.4 Å² and 200 atoms; the film is strained by −0.8% and −1.3% in the plane and +1.2% along its normal", "values": {"valence_offset_eV": 2.32, "conduction_offset_eV": 0.3, "work_of_separation_J_per_m2": 0.57, "shortest_distance_across_A": 2.22, "interface_dipole_eV": 0.72, "alignment": "staggered (type II), with the lower conduction edge in BaSrTi₂O₆ and the higher valence edge in CdTe"}, "standard_errors": {}, "definitions": {"valence_offset_eV": "The film's valence edge less the substrate's.", "conduction_offset_eV": "The film's conduction edge less the substrate's.", "work_of_separation_J_per_m2": "The energy to part the interface into two relaxed slabs, with the film still strained.", "shortest_distance_across_A": "The shortest distance between an atom of the substrate and one of the film.", "interface_dipole_eV": "How far joining raises the film's levels against the substrate's, from where a common vacuum level puts them."}, "search": ["the learned potential PET-MAD, with D3's dispersion, relaxed 32 placings, and has a work of separation of 0.61 J/m² for this one", "BaSrTi₂O₆ ends, before relaxing and in one cell of its face, in O₂, BaSrTi₂O₂ at 1.4 Å, O₄ at 2.8 Å (the cut goes through a plane of O₄, and leaves it partly filled, with O₂)", "CdTe ends, before relaxing and in one cell of its face, in CdTe, CdTe at 2.3 Å", "BaSrTi₂O₆'s indices are on its ordered cell's axes, and its (100) is the (110) face of its parent perovskite"], "other_endings": [], "bonding": "shortest distance across 2.22 Å (Cd–O, the film's atom first); contacts within 1.17 times their covalent radii and 0.7 Å of both atoms' shortest: Cd–O 3.4 per nm² at 2.22–2.30 Å, Te–Ti 2.3 per nm² at 3.13–3.34 Å, Te–Ba 3.4 per nm² at 3.35–3.99 Å, Te–Sr 2.3 per nm² at 3.57–3.77 Å", "structure": {"cell_A": [[0.0, 7.928, 0.0], [-11.154, 0.0, 0.0], [0.0, 0.0, 56.0]], "symbols": "O O Ba Sr Ti Ti O O O O O O Ba Sr Ti Ti O O O O O O Ba Sr Ti Ti O O O O O O Ba Sr Ti Ti O O O O O O Ba Sr Ti Ti O O O O O O Ba Sr Ti Ti O O O O O O Ba Sr Ti Ti O O O O O O Ba Sr Ti Ti O O O O O O Ba Sr Ti Ti O O O O O O Ba Sr Ti Ti O O O O O O Ba Sr Ti Ti O O O O O O Ba Sr Ti Ti O O O O O O Ba Sr Ti Ti O O O O O O Ba Sr Ti Ti O O O O Cd Te Cd Te Cd Te Cd Te Cd Te Cd Te Cd Te Cd Te Cd Te Cd Te Cd Te Cd Te Cd Te Cd Te Cd Te Cd Te Cd Te Cd Te Cd Te Cd Te Cd Te Cd Te Cd Te Cd Te Cd Te Cd Te Cd Te Cd Te Cd Te Cd Te", "substrate_atoms": 140, "positions_from_the_learned_potential_A": [[-4.37, 2.05, 6.96], [-1.24, 5.78, 6.96], [-5.58, 7.88, 7.88], [-5.61, 3.92, 8.13], [-2.54, 5.9, 8.13], [-3.07, 1.96, 8.12], [-2.81, 7.87, 8.01], [-2.77, 3.89, 8.12], [-1.52, 5.95, 9.62], [-4.36, 5.86, 9.32], [-4.08, 1.87, 9.61], [-1.24, 1.91, 9.34], [-2.8, 3.93, 10.89], [-2.78, 7.92, 10.88], [-5.64, 1.98, 10.85], [-5.52, 5.98, 10.84], [-5.59, 3.87, 10.84], [-5.56, 7.84, 10.85], [-4.18, 1.91, 12.25], [-1.4, 1.91, 12.25], [-1.39, 5.87, 12.26], [-4.19, 5.87, 12.26], [-5.58, 7.89, 13.65], [-5.58, 3.95, 13.65], [-2.79, 5.95, 13.65], [-2.79, 1.98, 13.65], [-2.79, 7.84, 13.65], [-2.79, 3.88, 13.65], [-1.39, 5.87, 15.04], [-4.19, 5.87, 15.04], [-4.18, 1.91, 15.05], [-1.4, 1.91, 15.05], [-2.79, 3.93, 16.44], [-2.79, 7.92, 16.44], [-5.58, 1.98, 16.44], [-5.58, 5.95, 16.44], [-5.58, 3.88, 16.44], [-5.58, 7.84, 16.44], [-4.18, 1.91, 17.83], [-1.4, 1.91, 17.83], [-1.39, 5.87, 17.83], [-4.19, 5.87, 17.83], [-5.58, 7.89, 19.22], [-5.58, 3.95, 19.22], [-2.79, 5.95, 19.22], [-2.79, 1.98, 19.22], [-2.79, 7.84, 19.22], [-2.79, 3.88, 19.22], [-1.41, 5.89, 20.65], [-4.2, 5.87, 20.58], [-4.14, 1.89, 20.7], [-1.36, 1.92, 20.57], [-2.79, 3.94, 21.96], [-2.79, 7.89, 21.98], [-5.52, 1.99, 22.04], [-5.66, 5.98, 22.05], [-5.57, 3.87, 22.03], [-5.58, 7.86, 22.06], [-4.35, 1.98, 23.6], [-1.53, 1.88, 23.23], [-1.26, 5.91, 23.52], [-4.08, 5.96, 23.27], [-5.6, 7.91, 25.06], [-5.61, 3.94, 24.81], [-2.97, 5.88, 24.66], [-2.58, 1.95, 24.73], [-2.78, 0.01, 24.8], [-2.75, 3.98, 24.7], [-4.17, 5.87, 26.0], [-1.18, 2.16, 25.85], [-9.95, 2.05, 6.96], [-6.82, 5.78, 6.96], [-0.0, 7.88, 7.88], [-0.03, 3.92, 8.13], [-8.11, 5.9, 8.13], [-8.64, 1.96, 8.12], [-8.38, 7.87, 8.01], [-8.35, 3.89, 8.12], [-7.09, 5.95, 9.62], [-9.94, 5.86, 9.32], [-9.66, 1.87, 9.61], [-6.81, 1.91, 9.34], [-8.38, 3.93, 10.89], [-8.36, 7.92, 10.88], [-0.06, 1.98, 10.85], [-11.1, 5.98, 10.84], [-0.01, 3.87, 10.84], [-11.14, 7.84, 10.85], [-9.76, 1.91, 12.25], [-6.97, 1.91, 12.25], [-6.97, 5.87, 12.26], [-9.76, 5.87, 12.26], [0.0, 7.89, 13.65], [0.0, 3.95, 13.65], [-8.37, 5.95, 13.65], [-8.37, 1.98, 13.65], [-8.37, 7.84, 13.65], [-8.37, 3.88, 13.65], [-6.97, 5.87, 15.04], [-9.76, 5.87, 15.04], [-9.76, 1.91, 15.05], [-6.97, 1.91, 15.05], [-8.37, 3.93, 16.44], [-8.37, 7.92, 16.44], [0.0, 1.98, 16.44], [0.0, 5.95, 16.44], [0.0, 3.88, 16.44], [0.0, 7.84, 16.44], [-9.76, 1.91, 17.83], [-6.97, 1.91, 17.83], [-6.97, 5.87, 17.83], [-9.76, 5.87, 17.83], [0.0, 7.89, 19.22], [0.0, 3.95, 19.22], [-8.37, 5.95, 19.22], [-8.37, 1.98, 19.22], [-8.37, 7.84, 19.22], [-8.37, 3.88, 19.22], [-7.0, 5.9, 20.68], [-9.79, 5.86, 20.56], [-9.73, 1.9, 20.68], [-6.95, 1.92, 20.62], [-8.35, 3.92, 21.99], [-8.37, 7.88, 22.04], [-11.13, 1.97, 21.98], [-0.0, 5.98, 22.01], [-0.01, 3.86, 22.0], [-11.14, 7.85, 22.0], [-9.92, 1.91, 23.55], [-7.02, 1.86, 23.39], [-6.78, 5.84, 23.55], [-9.66, 5.87, 23.22], [-0.04, 7.87, 24.92], [-0.02, 3.93, 24.62], [-8.65, 5.86, 24.85], [-8.26, 1.96, 24.71], [-8.45, 7.77, 24.74], [-8.37, 3.85, 24.75], [-10.06, 5.71, 25.83], [-7.31, 1.77, 26.22], [-1.1, 6.5, 48.22], [-3.73, 6.74, 49.04], [-0.79, 2.98, 46.58], [-11.05, 0.3, 46.44], [-0.84, 6.89, 44.16], [-3.65, 6.86, 44.16], [-4.55, 5.56, 41.83], [-11.08, 0.26, 41.83], [-0.84, 6.89, 39.49], [-3.65, 6.86, 39.49], [-0.84, 2.92, 37.16], [-11.08, 0.26, 37.16], [-0.84, 6.89, 34.82], [-3.65, 6.86, 34.82], [-0.84, 2.92, 32.49], [-11.08, 0.26, 32.49], [-0.78, 6.68, 30.31], [-3.59, 6.8, 30.17], [-1.25, 2.39, 28.1], [-10.82, 0.16, 28.24], [-8.54, 3.86, 48.22], [-0.01, 4.09, 49.04], [-8.22, 0.34, 46.58], [-7.33, 5.59, 46.44], [-8.27, 4.24, 44.16], [-11.08, 4.22, 44.16], [-0.84, 2.92, 41.83], [-7.37, 5.54, 41.83], [-8.27, 4.24, 39.49], [-11.08, 4.22, 39.49], [-8.27, 0.28, 37.16], [-7.37, 5.54, 37.16], [-8.27, 4.24, 34.82], [-11.08, 4.22, 34.82], [-8.27, 0.28, 32.49], [-7.37, 5.54, 32.49], [-8.29, 4.45, 29.97], [-11.12, 4.06, 30.04], [-8.07, 0.58, 27.92], [-7.29, 5.76, 27.65], [-4.82, 1.21, 48.22], [-7.45, 1.45, 49.04], [-4.51, 5.63, 46.58], [-3.61, 2.95, 46.44], [-4.55, 1.6, 44.16], [-7.37, 1.58, 44.16], [-8.27, 0.28, 41.83], [-3.65, 2.9, 41.83], [-4.55, 1.6, 39.49], [-7.37, 1.58, 39.49], [-4.55, 5.56, 37.16], [-3.65, 2.9, 37.16], [-4.55, 1.6, 34.82], [-7.37, 1.58, 34.82], [-4.55, 5.56, 32.49], [-3.65, 2.9, 32.49], [-4.58, 1.51, 30.21], [-7.34, 1.79, 30.31], [-4.56, 5.26, 28.08], [-4.0, 2.54, 27.66]], "relaxed_positions_A": [[-4.37, 2.05, 6.96], [-1.24, 5.78, 6.96], [-5.58, 7.88, 7.88], [-5.61, 3.92, 8.13], [-2.54, 5.9, 8.13], [-3.07, 1.96, 8.12], [-2.81, 7.87, 8.01], [-2.77, 3.89, 8.12], [-1.52, 5.95, 9.62], [-4.36, 5.86, 9.32], [-4.08, 1.87, 9.61], [-1.24, 1.91, 9.34], [-2.8, 3.93, 10.89], [-2.78, 7.92, 10.88], [-5.64, 1.98, 10.85], [-5.52, 5.98, 10.84], [-5.59, 3.87, 10.84], [-5.56, 7.84, 10.85], [-4.18, 1.91, 12.25], [-1.4, 1.91, 12.25], [-1.39, 5.87, 12.26], [-4.19, 5.87, 12.26], [-5.58, 7.89, 13.65], [-5.58, 3.95, 13.65], [-2.79, 5.95, 13.65], [-2.79, 1.98, 13.65], [-2.79, 7.84, 13.65], [-2.79, 3.88, 13.65], [-1.39, 5.87, 15.04], [-4.19, 5.87, 15.04], [-4.18, 1.91, 15.05], [-1.4, 1.91, 15.05], [-2.79, 3.93, 16.44], [-2.79, 7.92, 16.44], [-5.58, 1.98, 16.44], [-5.58, 5.95, 16.44], [-5.58, 3.88, 16.44], [-5.58, 7.84, 16.44], [-4.18, 1.91, 17.83], [-1.4, 1.91, 17.83], [-1.39, 5.87, 17.83], [-4.19, 5.87, 17.83], [-5.58, 7.89, 19.22], [-5.58, 3.95, 19.22], [-2.79, 5.95, 19.22], [-2.79, 1.98, 19.22], [-2.79, 7.84, 19.22], [-2.79, 3.88, 19.22], [-1.41, 5.89, 20.64], [-4.2, 5.87, 20.57], [-4.14, 1.89, 20.69], [-1.37, 1.92, 20.56], [-2.79, 3.94, 21.97], [-2.79, 7.89, 21.98], [-5.51, 1.98, 22.05], [-5.66, 5.97, 22.05], [-5.58, 3.87, 22.02], [-5.59, 7.86, 22.05], [-4.35, 1.98, 23.59], [-1.53, 1.88, 23.22], [-1.25, 5.91, 23.51], [-4.08, 5.96, 23.27], [-5.6, 7.91, 25.05], [-5.62, 3.93, 24.82], [-2.97, 5.89, 24.67], [-2.57, 1.96, 24.73], [-2.78, 0.0, 24.79], [-2.75, 3.97, 24.69], [-4.19, 5.85, 25.98], [-1.17, 2.16, 25.84], [-9.95, 2.05, 6.96], [-6.82, 5.78, 6.96], [-0.0, 7.88, 7.88], [-0.03, 3.92, 8.13], [-8.11, 5.9, 8.13], [-8.64, 1.96, 8.12], [-8.38, 7.87, 8.01], [-8.35, 3.89, 8.12], [-7.09, 5.95, 9.62], [-9.94, 5.86, 9.32], [-9.66, 1.87, 9.61], [-6.81, 1.91, 9.34], [-8.38, 3.93, 10.89], [-8.36, 7.92, 10.88], [-0.06, 1.98, 10.85], [-11.1, 5.98, 10.84], [-0.01, 3.87, 10.84], [-11.14, 7.84, 10.85], [-9.76, 1.91, 12.25], [-6.97, 1.91, 12.25], [-6.97, 5.87, 12.26], [-9.76, 5.87, 12.26], [0.0, 7.89, 13.65], [0.0, 3.95, 13.65], [-8.37, 5.95, 13.65], [-8.37, 1.98, 13.65], [-8.37, 7.84, 13.65], [-8.37, 3.88, 13.65], [-6.97, 5.87, 15.04], [-9.76, 5.87, 15.04], [-9.76, 1.91, 15.05], [-6.97, 1.91, 15.05], [-8.37, 3.93, 16.44], [-8.37, 7.92, 16.44], [0.0, 1.98, 16.44], [0.0, 5.95, 16.44], [0.0, 3.88, 16.44], [0.0, 7.84, 16.44], [-9.76, 1.91, 17.83], [-6.97, 1.91, 17.83], [-6.97, 5.87, 17.83], [-9.76, 5.87, 17.83], [0.0, 7.89, 19.22], [0.0, 3.95, 19.22], [-8.37, 5.95, 19.22], [-8.37, 1.98, 19.22], [-8.37, 7.84, 19.22], [-8.37, 3.88, 19.22], [-7.0, 5.9, 20.67], [-9.79, 5.85, 20.55], [-9.74, 1.9, 20.66], [-6.97, 1.92, 20.61], [-8.35, 3.92, 21.99], [-8.37, 7.88, 22.03], [-11.13, 1.97, 21.98], [-0.0, 5.97, 22.01], [-0.01, 3.86, 21.99], [-11.14, 7.85, 21.99], [-9.92, 1.91, 23.53], [-7.03, 1.87, 23.38], [-6.77, 5.83, 23.55], [-9.65, 5.88, 23.21], [-0.04, 7.87, 24.88], [-0.02, 3.93, 24.62], [-8.65, 5.86, 24.84], [-8.26, 1.94, 24.71], [-8.45, 7.79, 24.74], [-8.39, 3.85, 24.74], [-10.06, 5.72, 25.81], [-7.28, 1.78, 26.2], [-1.1, 6.51, 48.24], [-3.73, 6.74, 49.06], [-0.79, 2.99, 46.61], [-11.05, 0.31, 46.46], [-0.84, 6.89, 44.19], [-3.65, 6.87, 44.18], [-4.55, 5.57, 41.85], [-11.08, 0.26, 41.85], [-0.84, 6.89, 39.52], [-3.65, 6.87, 39.52], [-0.84, 2.93, 37.18], [-11.08, 0.26, 37.18], [-0.84, 6.89, 34.85], [-3.65, 6.87, 34.85], [-0.84, 2.93, 32.51], [-11.08, 0.26, 32.51], [-0.77, 6.69, 30.33], [-3.58, 6.8, 30.18], [-1.26, 2.37, 28.13], [-10.83, 0.14, 28.21], [-8.54, 3.86, 48.24], [-0.01, 4.1, 49.06], [-8.22, 0.35, 46.61], [-7.33, 5.6, 46.46], [-8.27, 4.25, 44.19], [-11.08, 4.23, 44.18], [-0.84, 2.93, 41.85], [-7.36, 5.55, 41.85], [-8.27, 4.25, 39.52], [-11.08, 4.23, 39.52], [-8.27, 0.29, 37.18], [-7.36, 5.55, 37.18], [-8.27, 4.25, 34.85], [-11.08, 4.23, 34.85], [-8.27, 0.29, 32.51], [-7.36, 5.55, 32.51], [-8.3, 4.46, 30.02], [-11.12, 4.06, 30.05], [-8.06, 0.59, 27.93], [-7.3, 5.76, 27.66], [-4.82, 1.22, 48.24], [-7.45, 1.46, 49.06], [-4.51, 5.63, 46.61], [-3.61, 2.95, 46.46], [-4.55, 1.61, 44.19], [-7.36, 1.58, 44.18], [-8.27, 0.29, 41.85], [-3.65, 2.91, 41.85], [-4.55, 1.61, 39.52], [-7.36, 1.58, 39.52], [-4.55, 5.57, 37.18], [-3.65, 2.91, 37.18], [-4.55, 1.61, 34.85], [-7.36, 1.58, 34.85], [-4.55, 5.57, 32.51], [-3.65, 2.91, 32.51], [-4.59, 1.5, 30.26], [-7.35, 1.8, 30.33], [-4.56, 5.26, 28.09], [-4.02, 2.52, 27.69]], "largest_force_eV_per_A": 0.008}, "notes_on_the_results": {"warnings": ["BaSrTi₂O₆'s bare levels, and so the dipole, are those of its partly filled plane, and may be far from a real surface's. So may the line-up, where the crystals hardly bond."]}, "run_times": ["structure search with the learned potential PET-MAD and D3 (200 atoms): 335 s on 16 vCPUs (Intel Xeon).", "r²SCAN+rVV10 potentials and edges of a bulk crystal in our DFT code, 2 runs (2 to 10 atoms): 4 to 10 s each on 16 vCPUs (AMD EPYC).", "HSE06 band edges of a bulk crystal in our DFT code, 2 runs (2 to 10 atoms): 9 to 11 s each on 16 vCPUs (AMD EPYC).", "r²SCAN+rVV10 relaxation of a slab in our DFT code, 3 runs (60 to 200 atoms): 32 to 2,651 s each on 16 vCPUs (AMD EPYC, Intel Xeon).", "r²SCAN+rVV10 single point of a slab in our DFT code, 3 runs (60 to 200 atoms): 33 to 476 s each on 16 vCPUs (AMD EPYC)."]}